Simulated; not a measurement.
{"material": "F-43m AlSb(110) on I-42d CuAlTe₂(110)", "family": "junctions of semiconductors and insulators", "design": {"substrate": "CuAlTe2", "film": "AlSb", "fit": 1}, "method": "One abrupt interface between two stoichiometric slabs in vacuum, at 0 K, with the film strained to the substrate. Indices are on the axes of each space group's standard setting. Each crystal was relaxed beforehand in r²SCAN+rVV10 in VASP. The learned potential PET-MAD ranked its faces and endings, and with D3 chose the arrangement, and but for magnetic metals and some other magnets set the film's thinning and inner displacements and each slab's far face, which DFT holds as they are. r²SCAN+rVV10 in our DFT code (PAW, 480 eV, dipole correction) relaxed up to 6 Å on each side of the interface, and the same atoms of each slab alone, for up to three pairs of endings. The values are those of the pair with the highest work of separation less the cost of its two cuts, which is the potential's less what the bare slabs gain in DFT. Band edges are those of the unstrained bulk crystals in HSE06, plus any spin–orbit shift from r²SCAN in VASP, lined up by the atoms' potentials in each slab's middle, and followed to the interface along any field there.", "check_against_measurements": {"summary": "The valence offsets were compared with published measurements on 103 pairs, whatever face was measured, and the conduction offsets on 40, many of them derived from measured gaps. They were 0.91 and 0.93 eV off (root mean square). Half of the valence offsets were within 0.38 eV, but 19 missed by over 1 eV, and the worst by 3.9 eV. Sorted afterwards, those with a face that is said to be made neutral by a partly filled plane, or with a warning of a field, did no better than predicting no change, and those with a gap of over 6 eV were about 1.2 eV off. The work and the dipole are unchecked. About a fifth of the library was added after this comparison: most of its magnets, ordered alloys and semimetals, every crystal of over 24 atoms, and those with Pr, Nd or a noble gas.", "properties": {"valence offset": {"bar": "missed, with a mean error in a change of 0.92 eV, against a bar of 0.35 and 1.76 for predicting no change", "least_change_taken_as_resolved": "0.95 eV"}, "conduction offset": {"bar": "missed, with a mean error in a change of 0.70 eV, against a bar of 0.35 and 1.42 for predicting no change", "least_change_taken_as_resolved": "0.95 eV"}}}, "known_limit": "Our DFT code often warns that a k-mesh, which is shifted off Γ, lacks the crystal's symmetry. For 107 bulk crystals with that warning, the HSE06 gaps were within 0.1 eV of VASP's. Its effect on the slabs is untested.", "warnings": ["Nothing tests how far the two crystals would react in time, or whether this interface could be grown. Other faces, endings or oxygen contents can give very different values."], "substrate": {"formula": "CuAlTe2", "space_group": "I-42d", "lattice_lengths_A": [6.017, 6.017, 11.96], "face": "(110)", "cells_in_the_ending": 1, "outer_planes_before_relaxing": "CuAlTe₂, CuAlTe₂ at 2.2 Å", "on_the_relaxed_bare_face": "each element's outermost atom lies at a depth of 0.0 Å for Te, 1.0 Å for Cu and 1.2 Å for Al", "hse06_gap_eV": 2.11, "r2scan_rvv10_gap_without_spin_orbit_coupling_eV": 1.69, "spin_orbit_coupling_included": true, "bare_ionisation_energy_eV": 5.33, "bare_electron_affinity_eV": 3.22}, "film": {"formula": "AlSb", "space_group": "F-43m", "lattice_lengths_A": [6.165, 6.165, 6.165], "face": "(110)", "cells_in_the_ending": 1, "outer_planes_before_relaxing": "AlSb, AlSb at 2.2 Å", "on_the_relaxed_bare_face": "each element's outermost atom lies at a depth of 0.0 Å for Sb and 0.8 Å for Al", "note": "The lattice lengths are the unstrained crystal's, and the bare levels the strained film's.", "hse06_gap_eV": 1.55, "r2scan_rvv10_gap_without_spin_orbit_coupling_eV": 1.45, "spin_orbit_coupling_included": true, "bare_ionisation_energy_eV": 4.94, "bare_electron_affinity_eV": 3.39}, "fit": "2 cells of AlSb(110) on 1 of CuAlTe₂(110), with [1-1-2] along [1-11], in 50.9 Å² and 80 atoms; the film is strained by −2.4% and −3.0% in the plane and +2.0% along its normal", "values": {"valence_offset_eV": 0.37, "conduction_offset_eV": -0.18, "work_of_separation_J_per_m2": 1.23, "shortest_distance_across_A": 2.51, "interface_dipole_eV": -0.01, "alignment": "straddling (type I), with the lower conduction edge in AlSb and the higher valence edge in AlSb"}, "standard_errors": {}, "definitions": {"valence_offset_eV": "The film's valence edge less the substrate's.", "conduction_offset_eV": "The film's conduction edge less the substrate's.", "work_of_separation_J_per_m2": "The energy to part the interface into two relaxed slabs, with the film still strained.", "shortest_distance_across_A": "The shortest distance between an atom of the substrate and one of the film.", "interface_dipole_eV": "How far joining raises the film's levels against the substrate's, from where a common vacuum level puts them."}, "search": ["the learned potential PET-MAD, with D3's dispersion, relaxed 32 placings, and has a work of separation of 1.23 J/m² for this one", "CuAlTe₂ ends, before relaxing and in one cell of its face, in CuAlTe₂, CuAlTe₂ at 2.2 Å", "AlSb ends, before relaxing and in one cell of its face, in AlSb, AlSb at 2.2 Å"], "other_endings": [], "bonding": "shortest distance across 2.51 Å (Sb–Cu, the film's atom first); contacts within 1.17 times their covalent radii and 0.7 Å of both atoms' shortest: Sb–Cu 2.0 per nm² at 2.51 Å, Sb–Al 2.0 per nm² at 2.64 Å, Al–Te 3.9 per nm² at 2.65–2.72 Å", "structure": {"cell_A": [[7.339, 0.0, 0.0], [-2.406, 6.934, 0.0], [0.0, 0.0, 56.0]], "symbols": "Te Cu Al Te Te Cu Al Te Te Cu Al Te Te Cu Al Te Te Cu Al Te Te Cu Al Te Te Cu Al Te Te Cu Al Te Te Cu Al Te Al Sb Al Sb Al Sb Al Sb Al Sb Al Sb Al Sb Al Sb Al Sb Al Sb Al Sb Al Sb Al Sb Al Sb Al Sb Al Sb Al Sb Al Sb Al Sb Al Sb Al Sb Al Sb", "substrate_atoms": 36, "positions_from_the_learned_potential_A": [[2.34, 6.09, 7.33], [6.93, 0.31, 8.03], [1.87, 3.65, 8.12], [-0.09, 2.57, 6.98], [-1.19, 6.0, 9.5], [-0.84, 3.4, 9.28], [3.65, 0.07, 9.49], [3.84, 2.68, 9.52], [0.06, 2.6, 11.58], [2.49, 3.47, 11.56], [4.92, 6.9, 11.62], [2.44, 6.05, 11.65], [3.66, 2.57, 13.7], [1.26, 6.93, 13.74], [-1.2, 3.47, 13.74], [-1.17, 6.1, 13.78], [2.5, 6.1, 15.83], [-2.41, 6.93, 15.87], [2.47, 3.47, 15.87], [-0.01, 2.57, 15.9], [-1.21, 6.04, 17.95], [-1.2, 3.47, 17.99], [1.26, 6.93, 17.99], [3.71, 2.63, 18.03], [0.03, 2.63, 20.1], [2.47, 3.47, 20.12], [4.92, 6.93, 20.1], [2.46, 6.04, 20.15], [3.65, 2.57, 22.21], [1.26, 6.93, 22.24], [6.11, 3.49, 22.23], [-1.17, 6.1, 22.25], [2.48, 6.09, 24.32], [4.91, 6.86, 24.35], [2.54, 3.49, 24.42], [0.04, 2.52, 24.36], [3.33, 0.2, 48.18], [-1.34, 6.13, 49.02], [-2.3, 6.83, 46.62], [0.07, 2.53, 46.45], [1.33, 6.86, 44.26], [-1.16, 6.02, 44.32], [-2.32, 6.85, 42.07], [0.06, 2.54, 42.07], [1.35, 6.85, 39.84], [-1.14, 6.0, 39.84], [-2.32, 6.85, 37.62], [0.06, 2.54, 37.62], [1.35, 6.85, 35.4], [-1.14, 6.0, 35.4], [-2.32, 6.85, 33.17], [0.06, 2.54, 33.17], [1.35, 6.84, 30.95], [-1.14, 6.01, 30.96], [-2.28, 6.82, 28.71], [0.07, 2.52, 28.74], [1.27, 6.8, 26.58], [-1.22, 6.09, 26.42], [5.8, 3.67, 48.18], [3.54, 2.67, 49.02], [2.57, 3.36, 46.62], [2.54, 6.0, 46.45], [-1.14, 3.39, 44.26], [3.71, 2.56, 44.32], [2.55, 3.38, 42.07], [2.53, 6.0, 42.07], [-1.12, 3.38, 39.84], [3.73, 2.54, 39.84], [2.55, 3.38, 37.62], [2.53, 6.0, 37.62], [-1.12, 3.38, 35.4], [3.73, 2.54, 35.4], [2.55, 3.38, 33.17], [2.53, 6.0, 33.17], [-1.12, 3.38, 30.95], [3.74, 2.53, 30.96], [2.55, 3.39, 28.76], [2.56, 6.01, 28.75], [-1.14, 3.5, 26.61], [3.75, 2.51, 26.55]], "relaxed_positions_A": [[2.34, 6.09, 7.33], [6.93, 0.31, 8.03], [1.87, 3.65, 8.12], [-0.09, 2.57, 6.98], [-1.19, 6.0, 9.5], [-0.84, 3.4, 9.28], [3.65, 0.07, 9.49], [3.84, 2.68, 9.52], [0.06, 2.6, 11.58], [2.49, 3.47, 11.56], [4.92, 6.9, 11.62], [2.44, 6.05, 11.65], [3.66, 2.57, 13.7], [1.26, 6.93, 13.74], [-1.2, 3.47, 13.74], [-1.17, 6.1, 13.78], [2.5, 6.1, 15.83], [-2.41, 6.93, 15.87], [2.47, 3.47, 15.87], [-0.01, 2.57, 15.9], [-1.21, 6.04, 17.95], [-1.2, 3.47, 17.99], [1.26, 6.93, 17.99], [3.71, 2.63, 18.03], [0.03, 2.63, 20.09], [2.47, 3.47, 20.12], [4.92, 6.93, 20.1], [2.45, 6.04, 20.15], [3.64, 2.56, 22.21], [1.26, 6.93, 22.24], [6.1, 3.49, 22.23], [-1.18, 6.11, 22.26], [2.49, 6.11, 24.32], [4.93, 6.86, 24.38], [2.54, 3.5, 24.41], [0.04, 2.52, 24.36], [3.34, 0.2, 48.19], [-1.32, 6.13, 49.03], [-2.29, 6.83, 46.63], [0.08, 2.53, 46.47], [1.34, 6.86, 44.27], [-1.15, 6.02, 44.33], [-2.31, 6.84, 42.08], [0.08, 2.53, 42.08], [1.36, 6.84, 39.86], [-1.13, 6.0, 39.86], [-2.31, 6.84, 37.64], [0.08, 2.53, 37.63], [1.36, 6.84, 35.41], [-1.13, 6.0, 35.41], [-2.31, 6.84, 33.19], [0.08, 2.53, 33.19], [1.36, 6.84, 30.97], [-1.13, 6.0, 30.97], [-2.27, 6.81, 28.73], [0.08, 2.52, 28.75], [1.29, 6.8, 26.57], [-1.21, 6.08, 26.44], [5.81, 3.67, 48.19], [3.55, 2.66, 49.03], [2.59, 3.36, 46.63], [2.55, 6.0, 46.47], [-1.12, 3.39, 44.27], [3.72, 2.55, 44.33], [2.56, 3.38, 42.08], [2.54, 6.0, 42.08], [-1.11, 3.38, 39.86], [3.75, 2.53, 39.86], [2.56, 3.38, 37.64], [2.54, 6.0, 37.63], [-1.11, 3.38, 35.41], [3.75, 2.53, 35.41], [2.56, 3.38, 33.19], [2.54, 6.0, 33.19], [-1.1, 3.38, 30.96], [3.75, 2.53, 30.97], [2.56, 3.39, 28.77], [2.56, 6.01, 28.75], [-1.14, 3.49, 26.61], [3.75, 2.52, 26.54]], "largest_force_eV_per_A": 0.01}, "run_times": ["structure search with the learned potential PET-MAD and D3 (80 atoms): 175 s on 16 vCPUs (AMD EPYC).", "r²SCAN+rVV10 potentials and edges of a bulk crystal in our DFT code, 2 runs (2 to 8 atoms): 8 s each on 16 vCPUs (AMD EPYC).", "HSE06 band edges of a bulk crystal in our DFT code, 2 runs (2 to 8 atoms): 15 to 17 s each on 16 vCPUs (AMD EPYC).", "r²SCAN+rVV10 relaxation of a slab in our DFT code, 3 runs (36 to 80 atoms): 22 to 102 s each on 16 vCPUs (AMD EPYC, Intel Xeon).", "r²SCAN+rVV10 single point of a slab in our DFT code, 3 runs (36 to 80 atoms): 23 to 101 s each on 16 vCPUs (AMD EPYC)."]}